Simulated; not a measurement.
{"formula": "CuIrSiS4", "space_group": "Imma", "property": "surface energy and band edges", "of": {"face": "(0 1 1)", "terminations": ["Ir, with Cu at 0.74 Å beneath it as cut", "Cu, with 4 S at 0.78 Å beneath it as cut"]}, "method": {"name": "r²SCAN on a slab", "program": "dft"}, "notes": ["The cut breaks 7.3 Ir–S (2.36 Å) and 4.9 Cu–S (2.31 Å) bonds per nm², for the two new faces together.", "The slab's two sides differ, so its energy and stress are their means, and any pair of numbers is in the order of the terminations.", "The slab is bare and stoichiometric. A learned potential (PET-OMat) chose its cut.", "The values leave out spin–orbit coupling.", "The remaining notes are on the crystal's structure and ground state.", "r²SCAN puts Cu's and Ag's filled d levels too high, so such a compound's gap is typically 0.6 to 1.1 eV too narrow, and can close."], "caution": "Some of these results are doubtful; see the notes after them.", "structure": {"cell": {"a": 6.84, "b": 7.052, "c": 9.648}, "sites": [["Cu", "4e", 0, 0.25, 0.6207], ["Si", "4c", 0.25, 0.25, 0.25], ["Ir", "4a", 0, 0, 0], ["S", "8h", 0, -0.02, 0.7559], ["S", "8i", 0.2284, 0.25, 0.0139]], "relaxed_in": "r²SCAN", "starting_structure": "a guess, made by putting other elements into a known structure and scaling its cell", "slab": {"atoms": 42, "thickness_A": 17.1, "surface_cell": {"a": 6.84, "b": 6.88, "gamma": 119.8}}}, "values": {"mean_surface_energy_J_per_m2": null, "ionisation_energy_eV": null, "electron_affinity_eV": null}, "ground_state": {"method": "r²SCAN", "program": "dft", "energy_above_hull_meV_per_atom": 0, "magnetic_order": "none"}, "notes_on_the_results": {"notes": ["As cut, the slab has an electric field inside, from a polar cut or from charge that passes between its sides, and it wasn't relaxed. Another termination of this face needn't have one. Such a field tilts a slab's levels, and makes its energy depend on its thickness. So its figures are unreliable, and none is given as a value."], "on_the_method": {"known_error": "None applies, since it gives no value."}}, "run_times": {"this_property": ["The learned potential PET-OMat, first guess at the structure, which DFT may not use (14 atoms): 15 s on 4 vCPUs (AMD EPYC).", "The learned potential PET-OMat, screening and relaxations of candidate slabs, 3 runs (at most 128 atoms): from 89 s (1 face) to 8.5 min (12 faces) on 16 vCPUs, summing to 12 min.", "r²SCAN single point, 22 runs: from 13 s (56 atoms, 6 k-points, cell with vacuum) to 4.6 min (70 atoms, 64 k-points, cell with vacuum) on 16 vCPUs, summing to 20 min.", "r²SCAN single point, 6 runs: from 8 s (14 atoms, 45 k-points) to 20 s (28 atoms, 45 k-points) on 4 vCPUs (Intel Xeon), summing to 82 s.", "r²SCAN relaxation in a fixed cell, 9 runs (cell with vacuum): from 14 s (28 atoms, 9 k-points, 8 steps) to 2.4 min (140 atoms, 4 k-points, 5 steps) on 16 vCPUs, summing to 11 min.", "r²SCAN single point with band energies, 4 runs (cell with vacuum): from 57 s (42 atoms, 64 k-points, bands at 13 k-points) to 6.5 min (140 atoms, 9 k-points, bands at 12 k-points) on 16 vCPUs, summing to 12 min.", "r²SCAN single point with band energies, 2 runs (14 atoms, bands at 1 k-point): 6 s (3×3×3 k-mesh) and 8 s (4×4×4 k-mesh) on 4 vCPUs (Intel Xeon).", "HSE06 single point with band energies (14 atoms, 4×4×4 k-mesh, bands at 3 k-points): 32 s on 16 vCPUs (AMD EPYC).", "HSE06 single point, 4 runs (cell with vacuum): from 48 s (28 atoms, 9 k-points) to 6.2 min (84 atoms, 4 k-points) on 16 vCPUs, summing to 14 min.", "Together these used 19 vCPU-hours.", "These runs were for 6 cuts of its faces together."]}}